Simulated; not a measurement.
{"material": "Cmc2₁ Al₄CO₄(110) on Pnma SrCaSi(100)", "family": "junctions of semiconductors and insulators", "design": {"substrate": "SrCaSi", "film": "Al4CO4", "fit": 1}, "method": "One abrupt interface between two stoichiometric slabs in vacuum, at 0 K, with the film strained to the substrate. Indices are on the axes of each space group's standard setting. Each crystal was relaxed beforehand in r²SCAN+rVV10 in VASP. The learned potential PET-MAD ranked its faces and endings, and with D3 chose the arrangement, and but for magnetic metals and some other magnets set the film's thinning and inner displacements and each slab's far face, which DFT holds as they are. r²SCAN+rVV10 in our DFT code (PAW, 480 eV, dipole correction) relaxed up to 6 Å on each side of the interface, and the same atoms of each slab alone, for up to three pairs of endings. The values are those of the pair with the highest work of separation less the cost of its two cuts, which is the potential's less what the bare slabs gain in DFT. Band edges are those of the unstrained bulk crystals in HSE06, plus any spin–orbit shift from r²SCAN in VASP, lined up by the atoms' potentials in each slab's middle, and followed to the interface along any field there.", "check_against_measurements": {"summary": "The valence offsets were compared with published measurements on 103 pairs, whatever face was measured, and the conduction offsets on 40, many of them derived from measured gaps. They were 0.91 and 0.93 eV off (root mean square). Half of the valence offsets were within 0.38 eV, but 19 missed by over 1 eV, and the worst by 3.9 eV. Sorted afterwards, those with a face that is said to be made neutral by a partly filled plane, or with a warning of a field, did no better than predicting no change, and those with a gap of over 6 eV were about 1.2 eV off. The work and the dipole are unchecked. About a fifth of the library was added after this comparison: most of its magnets, ordered alloys and semimetals, every crystal of over 24 atoms, and those with Pr, Nd or a noble gas.", "properties": {"valence offset": {"bar": "missed, with a mean error in a change of 0.92 eV, against a bar of 0.35 and 1.76 for predicting no change", "least_change_taken_as_resolved": "0.95 eV"}, "conduction offset": {"bar": "missed, with a mean error in a change of 0.70 eV, against a bar of 0.35 and 1.42 for predicting no change", "least_change_taken_as_resolved": "0.95 eV"}}}, "warnings": ["Nothing tests how far the two crystals would react in time, or whether this interface could be grown. Other faces, endings or oxygen contents can give very different values."], "substrate": {"formula": "SrCaSi", "space_group": "Pnma", "lattice_lengths_A": [8.066, 4.911, 9.105], "face": "(100)", "cells_in_the_ending": 1, "outer_planes_before_relaxing": "Sr, Ca at 1.0 Å, Si₂ at 1.8 Å, Ca at 2.7 Å", "on_the_relaxed_bare_face": "each element's outermost atom lies at a depth of 0.0 Å for Sr, 0.6 Å for Ca and 1.3 Å for Si", "hse06_gap_eV": 0.84, "r2scan_rvv10_gap_without_spin_orbit_coupling_eV": 0.67, "spin_orbit_coupling_included": true, "bare_ionisation_energy_eV": 2.45, "bare_electron_affinity_eV": 1.61}, "film": {"formula": "Al4CO4", "space_group": "Cmc2_1", "lattice_lengths_A": [5.732, 8.5, 9.073], "face": "(110)", "cells_in_the_ending": 1, "outer_planes_before_relaxing": "O, Al₂ at 0.7 Å, O at 1.2 Å, CO₂ at 1.8 Å", "on_the_relaxed_bare_face": "each element's outermost atom lies at a depth of 0.0 Å for O, 0.9 Å for Al and 1.9 Å for C", "note": "The lattice lengths are the unstrained crystal's, and the bare levels the strained film's.", "hse06_gap_eV": 5.21, "r2scan_rvv10_gap_without_spin_orbit_coupling_eV": 4.27, "spin_orbit_coupling_included": false, "bare_ionisation_energy_eV": 7.33, "bare_electron_affinity_eV": 2.12}, "fit": "1 cell of Al₄CO₄(110) on 1 of SrCaSi(100), with [1-10] along [010], in 44.7 Å² and 108 atoms; the film is strained by +0.4% and −4.2% in the plane and +1.6% along its normal", "values": {"valence_offset_eV": -3.1, "conduction_offset_eV": 1.26, "work_of_separation_J_per_m2": 1.68, "shortest_distance_across_A": 2.2, "interface_dipole_eV": 1.77, "alignment": "straddling (type I), with the lower conduction edge in SrCaSi and the higher valence edge in SrCaSi"}, "standard_errors": {}, "definitions": {"valence_offset_eV": "The film's valence edge less the substrate's.", "conduction_offset_eV": "The film's conduction edge less the substrate's.", "work_of_separation_J_per_m2": "The energy to part the interface into two relaxed slabs, with the film still strained.", "shortest_distance_across_A": "The shortest distance between an atom of the substrate and one of the film.", "interface_dipole_eV": "How far joining raises the film's levels against the substrate's, from where a common vacuum level puts them."}, "search": ["the learned potential PET-MAD, with D3's dispersion, relaxed 32 placings, and has a work of separation of 1.70 J/m² for this one", "SrCaSi ends, before relaxing and in one cell of its face, in Sr, Ca at 1.0 Å, Si₂ at 1.8 Å, Ca at 2.7 Å", "Al₄CO₄ ends, before relaxing and in one cell of its face, in O, Al₂ at 0.7 Å, O at 1.2 Å, CO₂ at 1.8 Å"], "other_endings": [], "bonding": "shortest distance across 2.20 Å (O–Ca, the film's atom first); contacts within 1.17 times their covalent radii and 0.7 Å of both atoms' shortest: O–Ca 2.2 per nm² at 2.20 Å, O–Sr 4.5 per nm² at 2.39–2.45 Å, Al–Si 2.2 per nm² at 2.62 Å, Al–Ca 2.2 per nm² at 2.87 Å", "structure": {"cell_A": [[4.911, 0.0, 0.0], [0.0, 9.105, 0.0], [0.0, 0.0, 57.6]], "symbols": "Sr Ca Si Si Ca Sr Sr Ca Si Si Ca Sr Sr Ca Si Si Ca Sr Sr Ca Si Si Ca Sr Sr Ca Si Si Ca Sr Sr Ca Si Si Ca Sr O Al Al O C O O Al Al Al Al O O C O Al Al O O Al Al O C O O Al Al Al Al O O C O Al Al O O Al Al O C O O Al Al Al Al O O C O Al Al O O Al Al O C O O Al Al Al Al O O C O Al Al O", "substrate_atoms": 36, "positions_from_the_learned_potential_A": [[1.23, 7.4, 7.11], [1.22, 3.65, 7.74], [3.68, 5.57, 8.35], [1.23, 0.95, 8.93], [3.68, 8.55, 9.5], [3.68, 2.92, 10.46], [1.23, 6.2, 10.83], [1.23, 0.66, 11.91], [3.68, 8.14, 12.55], [1.23, 3.59, 12.82], [3.68, 5.23, 13.51], [3.68, 1.63, 14.53], [1.23, 7.47, 14.87], [1.23, 3.88, 15.89], [3.68, 5.52, 16.58], [1.23, 0.97, 16.85], [3.68, 8.43, 17.54], [3.68, 2.92, 18.56], [1.23, 6.19, 18.91], [1.23, 0.67, 19.93], [3.68, 8.14, 20.61], [1.23, 3.59, 20.89], [3.68, 5.23, 21.58], [3.68, 1.63, 22.59], [1.23, 7.47, 22.94], [1.23, 3.88, 23.96], [3.68, 5.52, 24.65], [1.23, 0.97, 24.92], [3.68, 8.44, 25.57], [3.71, 2.78, 26.53], [1.13, 6.26, 26.89], [1.28, 0.61, 28.06], [3.81, 8.21, 28.45], [0.98, 3.55, 28.99], [3.41, 5.28, 29.13], [3.6, 1.86, 30.57], [3.62, 1.84, 50.49], [2.46, 2.74, 49.62], [4.64, 0.99, 49.44], [2.87, 4.32, 49.15], [1.25, 1.69, 48.58], [1.24, 7.7, 48.47], [3.73, 8.84, 48.59], [4.56, 7.36, 48.05], [2.07, 0.02, 47.95], [2.92, 4.69, 47.47], [0.57, 2.76, 47.14], [1.31, 4.35, 46.79], [3.77, 3.25, 46.71], [3.82, 6.26, 46.75], [2.29, 8.94, 46.16], [0.29, 5.38, 45.74], [2.82, 7.32, 45.56], [0.59, 1.92, 45.57], [1.37, 6.49, 44.94], [4.05, 2.77, 44.95], [1.68, 0.84, 44.77], [4.66, 4.37, 44.34], [3.04, 1.72, 43.75], [3.11, 7.79, 43.79], [0.67, 8.91, 43.69], [1.4, 7.3, 43.36], [3.94, 0.13, 43.1], [4.76, 4.69, 42.57], [2.4, 2.75, 42.32], [3.12, 4.36, 41.98], [0.69, 3.24, 41.88], [0.75, 6.27, 41.92], [4.05, 8.92, 41.33], [2.12, 5.4, 40.91], [4.65, 7.33, 40.73], [2.43, 1.95, 40.73], [3.21, 6.49, 40.11], [0.98, 2.78, 40.11], [3.52, 0.85, 39.93], [1.59, 4.37, 39.51], [4.89, 1.72, 38.92], [0.04, 7.79, 38.96], [2.52, 8.91, 38.86], [3.24, 7.3, 38.53], [0.87, 0.13, 38.27], [1.69, 4.69, 37.74], [4.24, 2.75, 37.49], [0.05, 4.36, 37.15], [2.53, 3.24, 37.05], [2.59, 6.27, 37.09], [0.97, 8.89, 36.5], [3.96, 5.41, 36.07], [1.57, 7.3, 35.87], [4.28, 1.95, 35.88], [0.15, 6.44, 35.2], [2.83, 2.79, 35.29], [0.42, 0.8, 35.11], [3.34, 4.42, 34.71], [1.82, 1.69, 34.13], [1.88, 7.77, 34.13], [4.37, 8.87, 34.02], [0.2, 7.25, 33.59], [2.72, 0.1, 33.45], [3.55, 4.72, 32.92], [1.06, 2.92, 32.96], [1.9, 4.32, 32.35], [4.33, 3.15, 32.53], [4.42, 6.26, 32.1], [2.79, 9.03, 31.73], [0.95, 5.33, 31.12], [3.34, 7.54, 30.94], [2.07, 6.44, 30.43]], "relaxed_positions_A": [[1.23, 7.4, 7.11], [1.22, 3.65, 7.74], [3.68, 5.57, 8.35], [1.23, 0.95, 8.93], [3.68, 8.55, 9.5], [3.68, 2.92, 10.46], [1.23, 6.2, 10.83], [1.23, 0.66, 11.91], [3.68, 8.14, 12.55], [1.23, 3.59, 12.82], [3.68, 5.23, 13.51], [3.68, 1.63, 14.53], [1.23, 7.47, 14.87], [1.23, 3.88, 15.89], [3.68, 5.52, 16.58], [1.23, 0.97, 16.85], [3.68, 8.43, 17.54], [3.68, 2.92, 18.56], [1.23, 6.19, 18.91], [1.23, 0.67, 19.93], [3.68, 8.14, 20.61], [1.23, 3.59, 20.89], [3.68, 5.23, 21.58], [3.68, 1.63, 22.59], [1.23, 7.47, 22.94], [1.23, 3.88, 23.96], [3.68, 5.52, 24.65], [1.23, 0.97, 24.92], [3.68, 8.42, 25.59], [3.7, 2.79, 26.54], [1.14, 6.26, 26.96], [1.27, 0.61, 28.07], [3.8, 8.19, 28.46], [1.0, 3.53, 29.04], [3.44, 5.27, 29.2], [3.57, 1.85, 30.55], [3.61, 1.82, 50.51], [2.46, 2.73, 49.63], [4.63, 0.98, 49.46], [2.87, 4.31, 49.16], [1.24, 1.68, 48.59], [1.24, 7.68, 48.48], [3.73, 8.82, 48.61], [4.55, 7.35, 48.06], [2.07, 0.01, 47.96], [2.92, 4.68, 47.48], [0.57, 2.75, 47.16], [1.3, 4.34, 46.8], [3.77, 3.23, 46.72], [3.82, 6.24, 46.76], [2.28, 8.93, 46.17], [0.29, 5.37, 45.75], [2.82, 7.31, 45.58], [0.58, 1.91, 45.58], [1.37, 6.48, 44.96], [4.05, 2.76, 44.97], [1.68, 0.83, 44.79], [4.65, 4.35, 44.35], [3.04, 1.7, 43.77], [3.1, 7.78, 43.8], [0.67, 8.9, 43.7], [1.4, 7.28, 43.37], [3.94, 0.12, 43.11], [4.76, 4.67, 42.58], [2.39, 2.73, 42.33], [3.11, 4.35, 42.0], [0.68, 3.22, 41.89], [0.75, 6.26, 41.93], [4.05, 8.91, 41.34], [2.12, 5.39, 40.92], [4.65, 7.32, 40.74], [2.43, 1.93, 40.74], [3.21, 6.48, 40.13], [0.98, 2.76, 40.13], [3.51, 0.83, 39.95], [1.58, 4.35, 39.52], [4.88, 1.7, 38.94], [0.03, 7.78, 38.97], [2.51, 8.9, 38.87], [3.24, 7.28, 38.54], [0.87, 0.12, 38.28], [1.69, 4.67, 37.75], [4.23, 2.73, 37.5], [0.04, 4.35, 37.16], [2.53, 3.22, 37.06], [2.59, 6.26, 37.1], [0.96, 8.88, 36.51], [3.95, 5.39, 36.09], [1.56, 7.29, 35.89], [4.27, 1.93, 35.9], [0.14, 6.43, 35.23], [2.83, 2.77, 35.3], [0.42, 0.79, 35.12], [3.36, 4.39, 34.71], [1.8, 1.69, 34.13], [1.86, 7.77, 34.15], [4.35, 8.86, 34.05], [0.18, 7.25, 33.61], [2.71, 0.1, 33.47], [3.54, 4.7, 32.93], [1.04, 2.91, 32.94], [1.89, 4.33, 32.37], [4.32, 3.15, 32.49], [4.41, 6.26, 32.11], [2.8, 9.03, 31.75], [0.96, 5.35, 31.16], [3.33, 7.55, 30.95], [2.07, 6.45, 30.44]], "largest_force_eV_per_A": 0.015}, "run_times": ["structure search with the learned potential PET-MAD and D3 (108 atoms): 255 s on 16 vCPUs (Intel Xeon).", "r²SCAN+rVV10 potentials and edges of a bulk crystal in our DFT code, 2 runs (12 to 18 atoms): 6 to 7 s each on 16 vCPUs (AMD EPYC).", "HSE06 band edges of a bulk crystal in our DFT code, 2 runs (12 to 18 atoms): 9 to 10 s each on 16 vCPUs (AMD EPYC).", "r²SCAN+rVV10 relaxation of a slab in our DFT code, 3 runs (36 to 108 atoms): 33 to 156 s each on 16 vCPUs (AMD EPYC, Intel Xeon).", "r²SCAN+rVV10 single point of a slab in our DFT code, 3 runs (36 to 108 atoms): 24 to 157 s each on 16 vCPUs (AMD EPYC, Intel Xeon)."]}